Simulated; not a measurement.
{"material": "P6₃/mmc MoSe₂(0001) on I4/mmm SnF₄(001)", "family": "junctions of semiconductors and insulators", "design": {"substrate": "SnF4", "film": "MoSe2", "fit": 1}, "method": "One abrupt interface between two stoichiometric slabs in vacuum, at 0 K, with the film strained to the substrate. Indices are on the axes of each space group's standard setting. Each crystal was relaxed beforehand in r²SCAN+rVV10 in VASP. The learned potential PET-MAD ranked its faces and endings, and with D3 chose the arrangement, and but for magnetic metals and some other magnets set the film's thinning and inner displacements and each slab's far face, which DFT holds as they are. r²SCAN+rVV10 in our DFT code (PAW, 480 eV, dipole correction) relaxed up to 6 Å on each side of the interface, and the same atoms of each slab alone, for up to three pairs of endings. The values are those of the pair with the highest work of separation less the cost of its two cuts, which is the potential's less what the bare slabs gain in DFT. Band edges are those of the unstrained bulk crystals in HSE06, plus any spin–orbit shift from r²SCAN in VASP, lined up by the atoms' potentials in each slab's middle, and followed to the interface along any field there.", "check_against_measurements": {"summary": "The valence offsets were compared with published measurements on 103 pairs, whatever face was measured, and the conduction offsets on 40, many of them derived from measured gaps. They were 0.91 and 0.93 eV off (root mean square). Half of the valence offsets were within 0.38 eV, but 19 missed by over 1 eV, and the worst by 3.9 eV. Sorted afterwards, those with a face that is said to be made neutral by a partly filled plane, or with a warning of a field, did no better than predicting no change, and those with a gap of over 6 eV were about 1.2 eV off. The work and the dipole are unchecked. About a fifth of the library was added after this comparison: most of its magnets, ordered alloys and semimetals, every crystal of over 24 atoms, and those with Pr, Nd or a noble gas.", "properties": {"valence offset": {"bar": "missed, with a mean error in a change of 0.92 eV, against a bar of 0.35 and 1.76 for predicting no change", "least_change_taken_as_resolved": "0.95 eV"}, "conduction offset": {"bar": "missed, with a mean error in a change of 0.70 eV, against a bar of 0.35 and 1.42 for predicting no change", "least_change_taken_as_resolved": "0.95 eV"}}}, "known_limit": "Our DFT code often warns that a k-mesh, which is shifted off Γ, lacks the crystal's symmetry. For 107 bulk crystals with that warning, the HSE06 gaps were within 0.1 eV of VASP's. Its effect on the slabs is untested.", "warnings": ["Nothing tests how far the two crystals would react in time, or whether this interface could be grown. Other faces, endings or oxygen contents can give very different values."], "caution": "Some of these results are doubtful; see the notes after them.", "substrate": {"formula": "SnF4", "space_group": "I4/mmm", "lattice_lengths_A": [4.065, 4.065, 7.606], "face": "(001)", "cells_in_the_ending": 1, "outer_planes_before_relaxing": "F, SnF₂ at 1.9 Å", "on_the_relaxed_bare_face": "each element's outermost atom lies at a depth of 0.0 Å for F and 1.9 Å for Sn", "hse06_gap_eV": 5.54, "r2scan_rvv10_gap_without_spin_orbit_coupling_eV": 4.07, "spin_orbit_coupling_included": true, "bare_ionisation_energy_eV": 12.5, "bare_electron_affinity_eV": 6.96}, "film": {"formula": "MoSe2", "space_group": "P6_3/mmc", "lattice_lengths_A": [3.31, 3.31, 13.126], "face": "(0001)", "cells_in_the_ending": 1, "outer_planes_before_relaxing": "Se, Mo at 1.7 Å", "on_the_relaxed_bare_face": "each element's outermost atom lies at a depth of 0.0 Å for Se and 1.6 Å for Mo", "note": "The lattice lengths are the unstrained crystal's, and the bare levels the strained film's.", "hse06_gap_eV": 1.4, "r2scan_rvv10_gap_without_spin_orbit_coupling_eV": 1.0, "spin_orbit_coupling_included": true, "bare_ionisation_energy_eV": 5.49, "bare_electron_affinity_eV": 4.09}, "fit": "5 cells of MoSe₂(0001) on 3 of SnF₄(001), with [1-100] along [110], in 49.6 Å² and 135 atoms; the film is strained by +4.2% and +0.3% in the plane and −0.8% along its normal", "values": {"valence_offset_eV": 5.19, "conduction_offset_eV": 1.04, "work_of_separation_J_per_m2": 0.23, "shortest_distance_across_A": 3.07, "interface_dipole_eV": -1.83, "alignment": "staggered (type II), with the lower conduction edge in SnF₄ and the higher valence edge in MoSe₂"}, "standard_errors": {"valence_offset_eV": 0.2, "conduction_offset_eV": 0.2, "interface_dipole_eV": 0.2}, "definitions": {"valence_offset_eV": "The film's valence edge less the substrate's.", "conduction_offset_eV": "The film's conduction edge less the substrate's.", "work_of_separation_J_per_m2": "The energy to part the interface into two relaxed slabs, with the film still strained.", "shortest_distance_across_A": "The shortest distance between an atom of the substrate and one of the film.", "interface_dipole_eV": "How far joining raises the film's levels against the substrate's, from where a common vacuum level puts them.", "standard_errors": "Rough allowances for tied endings, a field in a slab, charge in r²SCAN's bands or a semimetal's gap on the k-mesh. They aren't statistical, and leave out the method's own error."}, "search": ["the learned potential PET-MAD, with D3's dispersion, relaxed 32 placings, and has a work of separation of 0.46 J/m² for this one", "SnF₄ ends, before relaxing and in one cell of its face, in F, SnF₂ at 1.9 Å", "MoSe₂ ends, before relaxing and in one cell of its face, in Se, Mo at 1.7 Å"], "other_endings": [], "bonding": "shortest distance across 3.07 Å (Se–F, the film's atom first); contacts within 1.17 times their covalent radii and 0.7 Å of both atoms' shortest: none", "structure": {"cell_A": [[4.065, 4.065, 0.0], [-8.129, 4.065, 0.0], [0.0, 0.0, 57.6]], "symbols": "F Sn F F F F Sn F F F F Sn F F F F Sn F F F F Sn F F F F Sn F F F F Sn F F F F Sn F F F F Sn F F F F Sn F F F F Sn F F F F Sn F F F F Sn F F F F Sn F F F F Sn F F F Se Mo Se Se Mo Se Se Mo Se Se Mo Se Se Mo Se Se Mo Se Se Mo Se Se Mo Se Se Mo Se Se Mo Se Se Mo Se Se Mo Se Se Mo Se Se Mo Se Se Mo Se Se Mo Se Se Mo Se Se Mo Se Se Mo Se Se Mo Se", "substrate_atoms": 75, "positions_from_the_learned_potential_A": [[-4.08, 4.07, 6.53], [-4.07, 4.06, 8.4], [-4.07, 6.09, 8.39], [-2.04, 4.06, 8.39], [-4.07, 4.07, 10.29], [-2.03, 6.1, 10.43], [-2.03, 6.1, 12.32], [-2.03, 4.06, 12.32], [-4.06, 6.1, 12.32], [-2.03, 6.1, 14.22], [-4.06, 4.06, 14.22], [-4.06, 4.06, 16.12], [-4.06, 6.1, 16.12], [-2.03, 4.06, 16.12], [-4.06, 4.06, 18.02], [-2.03, 6.1, 18.02], [-2.03, 6.1, 19.92], [-2.03, 4.06, 19.92], [-4.06, 6.1, 19.92], [-2.03, 6.1, 21.84], [-4.05, 4.07, 21.86], [-4.05, 4.07, 23.74], [-4.06, 6.1, 23.88], [-2.02, 4.08, 23.86], [-4.09, 4.04, 25.64], [4.05, 4.07, 6.53], [-4.07, 8.13, 8.4], [-0.0, 2.03, 8.39], [-6.1, 4.06, 8.39], [-0.0, 0.0, 10.29], [2.03, 2.03, 10.43], [2.03, 2.03, 12.32], [-6.1, 4.06, 12.32], [0.0, 2.03, 12.32], [2.03, 2.03, 14.22], [0.0, 0.0, 14.22], [0.0, 0.0, 16.12], [0.0, 2.03, 16.12], [-6.1, 4.06, 16.12], [4.06, 4.06, 18.02], [2.03, 2.03, 18.02], [2.03, 2.03, 19.92], [-6.1, 4.06, 19.92], [0.0, 2.03, 19.92], [2.03, 2.03, 21.84], [-4.08, 8.12, 21.85], [-8.11, 4.07, 23.73], [-0.01, 2.04, 23.83], [-6.08, 4.06, 23.82], [-8.07, 4.11, 25.63], [-0.01, 4.07, 6.53], [-0.0, 4.06, 8.4], [-0.0, 6.09, 8.39], [2.03, 4.06, 8.39], [-0.0, 4.07, 10.29], [-2.03, 2.03, 10.43], [-2.03, 2.03, 12.32], [2.03, 4.06, 12.32], [-0.0, 6.1, 12.32], [-2.03, 2.03, 14.22], [0.0, 4.06, 14.22], [0.0, 4.06, 16.12], [-0.0, 6.1, 16.12], [2.03, 4.06, 16.12], [-0.0, 4.06, 18.02], [-2.03, 2.03, 18.02], [-2.03, 2.03, 19.92], [2.03, 4.06, 19.92], [-0.0, 6.1, 19.92], [-2.03, 2.04, 21.84], [0.01, 4.07, 21.86], [0.01, 4.07, 23.73], [-4.03, 2.03, 23.85], [2.05, 4.05, 23.87], [0.0, 4.06, 25.64], [-4.59, 5.33, 51.07], [-2.71, 4.78, 49.44], [-4.6, 5.33, 47.82], [-2.71, 4.76, 44.57], [-4.6, 5.31, 42.93], [-2.72, 4.76, 41.3], [-4.6, 5.31, 38.06], [-2.71, 4.76, 36.42], [-4.6, 5.31, 34.78], [-2.73, 4.76, 31.54], [-4.61, 5.31, 29.91], [-2.72, 4.76, 28.28], [1.1, 3.7, 51.07], [2.98, 3.15, 49.44], [1.09, 3.7, 47.82], [2.98, 3.13, 44.57], [1.09, 3.69, 42.93], [2.98, 3.14, 41.3], [1.09, 3.69, 38.06], [2.98, 3.14, 36.42], [1.09, 3.69, 34.78], [2.96, 3.13, 31.54], [1.07, 3.68, 29.91], [2.96, 3.13, 28.28], [0.28, 0.45, 51.07], [-5.96, 3.97, 49.44], [0.28, 0.45, 47.82], [-5.97, 3.95, 44.57], [0.27, 0.43, 42.93], [-5.97, 3.95, 41.3], [0.27, 0.44, 38.06], [-5.97, 3.95, 36.42], [0.27, 0.44, 34.78], [-5.98, 3.95, 31.54], [0.26, 0.43, 29.91], [-5.98, 3.95, 28.28], [-1.34, 6.14, 51.07], [0.54, 5.59, 49.44], [-1.35, 6.14, 47.82], [0.54, 5.57, 44.57], [-1.35, 6.13, 42.93], [0.54, 5.57, 41.3], [-1.35, 6.13, 38.06], [0.54, 5.58, 36.42], [-1.35, 6.13, 34.78], [0.53, 5.57, 31.54], [-1.36, 6.13, 29.92], [0.53, 5.58, 28.28], [-2.16, 2.89, 51.07], [-0.27, 2.34, 49.44], [-2.16, 2.89, 47.82], [-0.28, 2.32, 44.57], [-2.16, 2.87, 42.93], [-0.28, 2.32, 41.3], [-2.16, 2.88, 38.06], [-0.28, 2.33, 36.42], [-2.16, 2.88, 34.78], [-0.29, 2.32, 31.54], [-2.17, 2.87, 29.91], [-0.29, 2.31, 28.28]], "relaxed_positions_A": [[-4.08, 4.07, 6.53], [-4.07, 4.06, 8.4], [-4.07, 6.09, 8.39], [-2.04, 4.06, 8.39], [-4.07, 4.07, 10.29], [-2.03, 6.1, 10.43], [-2.03, 6.1, 12.32], [-2.03, 4.06, 12.32], [-4.06, 6.1, 12.32], [-2.03, 6.1, 14.22], [-4.06, 4.06, 14.22], [-4.06, 4.06, 16.12], [-4.06, 6.1, 16.12], [-2.03, 4.06, 16.12], [-4.06, 4.06, 18.02], [-2.03, 6.1, 18.02], [-2.03, 6.1, 19.92], [-2.03, 4.06, 19.92], [-4.06, 6.1, 19.92], [-2.03, 6.1, 21.82], [-4.05, 4.07, 21.85], [-4.06, 4.06, 23.74], [-4.06, 6.1, 23.83], [-2.03, 4.08, 23.81], [-4.09, 4.03, 25.62], [4.05, 4.07, 6.53], [-4.07, 8.13, 8.4], [-0.0, 2.03, 8.39], [-6.1, 4.06, 8.39], [-0.0, 0.0, 10.29], [2.03, 2.03, 10.43], [2.03, 2.03, 12.32], [-6.1, 4.06, 12.32], [0.0, 2.03, 12.32], [2.03, 2.03, 14.22], [0.0, 0.0, 14.22], [0.0, 0.0, 16.12], [0.0, 2.03, 16.12], [-6.1, 4.06, 16.12], [4.06, 4.06, 18.02], [2.03, 2.03, 18.02], [2.03, 2.03, 19.92], [-6.1, 4.06, 19.92], [0.0, 2.03, 19.92], [2.03, 2.03, 21.82], [-4.07, 8.12, 21.85], [-8.12, 4.07, 23.73], [-0.01, 2.03, 23.78], [-6.09, 4.06, 23.77], [-8.08, 4.11, 25.62], [-0.01, 4.07, 6.53], [-0.0, 4.06, 8.4], [-0.0, 6.09, 8.39], [2.03, 4.06, 8.39], [-0.0, 4.07, 10.29], [-2.03, 2.03, 10.43], [-2.03, 2.03, 12.32], [2.03, 4.06, 12.32], [0.0, 6.1, 12.32], [-2.03, 2.03, 14.22], [0.0, 4.06, 14.22], [0.0, 4.06, 16.12], [0.0, 6.1, 16.12], [2.03, 4.06, 16.12], [0.0, 4.06, 18.02], [-2.03, 2.03, 18.02], [-2.03, 2.03, 19.92], [2.03, 4.06, 19.92], [0.0, 6.1, 19.92], [-2.03, 2.03, 21.82], [0.01, 4.07, 21.85], [0.0, 4.06, 23.73], [-4.05, 2.03, 23.79], [2.04, 4.06, 23.82], [-0.01, 4.05, 25.62], [-4.59, 5.35, 51.04], [-2.7, 4.8, 49.41], [-4.59, 5.35, 47.79], [-2.71, 4.78, 44.54], [-4.6, 5.33, 42.9], [-2.71, 4.78, 41.27], [-4.6, 5.33, 38.03], [-2.71, 4.78, 36.39], [-4.6, 5.33, 34.75], [-2.72, 4.76, 31.55], [-4.61, 5.31, 29.92], [-2.72, 4.76, 28.29], [1.1, 3.72, 51.04], [2.99, 3.17, 49.41], [1.1, 3.72, 47.79], [2.98, 3.15, 44.54], [1.09, 3.7, 42.9], [2.98, 3.15, 41.27], [1.09, 3.71, 38.03], [2.98, 3.16, 36.39], [1.09, 3.71, 34.75], [2.96, 3.13, 31.54], [1.07, 3.68, 29.92], [2.96, 3.13, 28.29], [0.29, 0.47, 51.04], [-5.95, 3.98, 49.41], [0.29, 0.47, 47.79], [-5.96, 3.96, 44.54], [0.28, 0.45, 42.9], [-5.96, 3.97, 41.27], [0.28, 0.45, 38.03], [-5.96, 3.97, 36.39], [0.28, 0.45, 34.75], [-5.98, 3.95, 31.55], [0.26, 0.43, 29.92], [-5.98, 3.95, 28.28], [-1.34, 6.16, 51.04], [0.55, 5.61, 49.41], [-1.34, 6.16, 47.79], [0.54, 5.59, 44.54], [-1.35, 6.14, 42.9], [0.54, 5.59, 41.27], [-1.35, 6.14, 38.03], [0.54, 5.59, 36.39], [-1.35, 6.15, 34.75], [0.53, 5.57, 31.55], [-1.36, 6.13, 29.92], [0.53, 5.58, 28.29], [-2.15, 2.91, 51.04], [-0.26, 2.36, 49.41], [-2.15, 2.91, 47.79], [-0.27, 2.34, 44.54], [-2.16, 2.89, 42.9], [-0.27, 2.34, 41.27], [-2.16, 2.89, 38.03], [-0.27, 2.34, 36.39], [-2.16, 2.89, 34.75], [-0.29, 2.32, 31.55], [-2.17, 2.87, 29.92], [-0.29, 2.31, 28.29]], "largest_force_eV_per_A": 0.011}, "notes_on_the_results": {"warnings": ["The slab of SnF₄ carries a field, by which its levels are put 0.14 eV lower at the interface than in its middle. The values are less sure for that.", "In r²SCAN's narrower gaps the two crystals' bands overlap, so charge that passes between them may make the offsets too small."]}, "run_times": ["structure search with the learned potential PET-MAD and D3 (135 atoms): 359 s on 16 vCPUs (AMD EPYC).", "r²SCAN+rVV10 potentials and edges of a bulk crystal in our DFT code, 2 runs (5 to 6 atoms): 5 s each on 16 vCPUs (AMD EPYC).", "HSE06 band edges of a bulk crystal in our DFT code, 2 runs (5 to 6 atoms): 6 to 9 s each on 16 vCPUs (AMD EPYC).", "r²SCAN+rVV10 relaxation of a slab in our DFT code, 3 runs (60 to 135 atoms): 68 to 1,071 s each on 16 vCPUs (AMD EPYC, Intel Xeon).", "r²SCAN+rVV10 single point of a slab in our DFT code, 3 runs (60 to 135 atoms): 52 to 329 s each on 16 vCPUs (Intel Xeon)."]}